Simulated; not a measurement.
{"formula": "Rh2Cm2O7", "space_group": "Fd-3m", "property": "plasma frequency and Fermi velocity", "method": {"name": "r²SCAN", "program": "The DFT code and BoltzTraP2 26.3.1", "known_error": "In our tests on 28 metals, its plasma frequencies missed the measured ones by 13% in the median and were mostly too high, most of all in the magnets Fe and FeSn, at 1.7 and 2.6 times the measured."}, "notes": ["BoltzTraP2 interpolated the bands from 84 irreducible k-points. The sums over the Fermi surface are at 300 K, without spin–orbit coupling. The plasma frequency is Drude's, unscreened. All electrons are taken to have one mean free path λ, which isn't calculated. Correlations that make electrons heavier are left out.", "In reality an actinide's 5f bands are much changed by spin–orbit coupling and by correlation, which are left out, so these figures are only a rough guide wherever those bands reach the Fermi level.", "These are the figures of the magnetic order that is given, and can change much with that order.", "The remaining notes are on the crystal's structure and ground state.", "Nearly all the compounds of Cm from which the hull is built are copies of like elements' compounds, so a missing competing phase is likelier than usual.", "Without a U, r²SCAN can turn an insulating oxide or halide with moments into a metal.", "The magnetic orders were compared without spin–orbit coupling, which is strong on Rh, and can change which is lowest.", "r²SCAN can give a metal moments that are too large, or that the real one lacks, and can choose the wrong order."], "caution": "The crystal's structure or ground state is in some doubt; see the notes after the results.", "structure": {"origin_choice": 2, "cell": {"a": 10.291}, "sites": [["Rh", "16c", 0, 0, 0], ["Cm", "16d", 0.5, 0.5, 0.5], ["O", "8b", 0.375, 0.375, 0.375], ["O", "48f", 0.3326, 0.125, 0.125]], "relaxed_in": "r²SCAN", "starting_structure": "a guess, made by putting other elements into another crystal's structure, with its cell estimated from like compounds, by learned potentials and a fit to DFT's volumes"}, "values": {"plasma_frequency_eV": 1.52, "rms_fermi_velocity_1e5_m_per_s": 1.94, "resistivity_times_mean_free_path_1e-16_ohm_m2": 44.1, "spin_polarisation_of_current_percent": 100}, "ground_state": {"method": "r²SCAN", "program": "dft", "energy_above_hull_meV_per_atom": 0, "magnetic_order": "ferrimagnetic", "kind_of_order_is_decided_in_this_method": false}, "notes_on_the_results": {"notes": ["The mean plasma frequency is 1.52 eV for the majority spin and 0.01 eV for the minority spin, which add in squares. In these sums the two spins have 0.29 and 0.00 states per eV and atom. With one relaxation time, the current's spin polarisation is 100%, in favour of the majority spin.", "The remaining notes are on the crystal's structure and ground state.", "The magnetic order is undecided, since the lowest states are too close to rank with confidence."]}, "run_times": {"this_property": ["r²SCAN single point with band energies, 7 runs (22 atoms, 432 k-points, spin-polarised): from 48 s (bands at 20 k-points) to 2.1 min (bands at 160 k-points) on 16 vCPUs (Intel Xeon), summing to 9.3 min.", "BoltzTraP2, band interpolation and Boltzmann transport, 3 runs (22 atoms, 16 bands): from 6 s (84 irreducible k-points) to 8 s (20 irreducible k-points) on 4 vCPUs (AMD EPYC), summing to 21 s.", "Together these used 2.5 vCPU-hours."]}}